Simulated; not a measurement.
{"title": "Ordered monolayers of R–PO(OH)₂ (R = octyl) on bare Ni(111)", "method": "Plane-wave PAW DFT in VASP 6.6.1, at 0 K with no vibrations. rev-vdW-DF2 relaxed the structures, and r²SCAN+rVV10, optB88-vdW and BEEF-vdW are single points on those. The three vdW-DFs use VASP's recommended PAW datasets at 500 eV, and r²SCAN+rVV10 harder ones at 600 eV. The single points have real-space projectors, a dipole correction and on a metal a finer mesh of k-points than the relaxations. Smearing is Gaussian, of 0.15 eV on a metal and otherwise 0.03, and energies are extrapolated to none. At each density, rigid molecules with extended chains were packed from random starts, the learned potential PET-MAD-S with D3 relaxed and varied the best of those, and DFT relaxed the lowest few. The free molecule is the lowest of up to four conformers, with its chain extended. A second search on the potential began from the lowest arrangements of the heads and their protons that it had found with ethyl tails. The face is a ferromagnet, with collinear spins.", "known_errors": "This kind of calculation missed our marks against measured monolayers, each of which was compared at its measured density, or else at the one with the lowest energy per molecule. For 33 layers the change of work function was off by 0.5 to 0.6 eV (69 to 87%, by the functional), mostly too negative, which is about as poor as guessing one value. Only 8 of those were measured from a clean face, and there rev-vdW-DF2 was off by 0.4 eV (56%). The tilts of 22 were off by 23° (109%), mostly too large. The thicknesses of 13 were off by 18%, and the densities of 18 by 19%, both mostly too small. The energies are unchecked. A second, harder search of 55 random layers found a packing over 0.1 eV lower for 3 of them, by up to 0.3 eV (16%). It moved their changes of work function, which depend strongly on the packing, by about 0.14 eV (12%) on average, and by up to 1.6 eV. Finer k-points moved 16 layers' energies by at most 0.02 eV (0.3% on average). The layer is a perfect crystal with at most three molecules in its cell, on a flat face. So small a cell can space the heads unevenly, which overstates a layer's crowding. A real layer has disordered chains, domains and pinholes, and may rebuild the face, as thiolates do on Cu, Ag and Au by binding adatoms. The search started from the stated form of the head, with acidic protons free to move, so another form may be lower. No barrier to forming the layer, or to its falling apart, was calculated. The energies leave out the entropy that a gas loses on binding, and any solvent, so they don't by themselves say which density forms. ", "face": {"name": "bare Ni(111)", "made": "The slab was cut from the bulk crystal, with 4 atomic layers. The lowest 2 are held at the bulk's places. It keeps the lattice constants of r²SCAN+rVV10, and was relaxed again in each layer's own cell."}, "molecule": {"formula": "C₈H₁₉O₃P", "smiles": "OP(=O)(O)CCCCCCCC", "R": "octyl"}, "equation": "R–PO(OH)₂ → RPO₃H* + ½ H₂", "notation": "* marks what is on the face, and a negative energy is downhill from the clean face and the gas. A tilt is from the face's normal, and the thickness runs from the clean face's highest atom to each molecule's highest, both other than H, and is averaged over the cell's molecules. The change of work function is that of the vacuum level over the face, against that under the slab. The change of moment is the whole cell's spin less the clean slab's, and is uncertain by about 0.2 μB, a third of a thiolate's.", "layers": [{"molecules_per_nm²": 4.81, "area_per_molecule_Å²": 20.8, "molecules_in_the_cell": 1, "k_points": "8×10, and 6×7 in r²SCAN+rVV10", "energy_of_the_equation_per_molecule_eV": {"rev-vdW-DF2": -2.08, "r²SCAN+rVV10": -2.46, "optB88-vdW": -2.49, "BEEF-vdW": -1.59}, "energy_per_area_in_rev-vdW-DF2_eV_per_nm²": -10.0, "change_of_work_function_eV": {"rev-vdW-DF2": -1.26, "r²SCAN+rVV10": -1.16, "optB88-vdW": -1.21, "BEEF-vdW": -1.07}, "change_of_moment_per_molecule_μB": {"rev-vdW-DF2": 0.2, "r²SCAN+rVV10": 0.1, "optB88-vdW": 0.2, "BEEF-vdW": 0.2}, "work_function_of_the_clean_slab_eV": {"rev-vdW-DF2": 5.36, "r²SCAN+rVV10": 5.02, "optB88-vdW": 5.39, "BEEF-vdW": 5.28}, "tilt_of_each_tail_degrees": [20], "thickness_Å": 12.7, "gauche_bonds_within_the_cell's_tails": 0, "each_molecule's_bonds_to_the_face_Å": ["O–Ni 1.95, O–Ni 2.01"], "packings_relaxed_with_the_potential": 234, "DFT's_other_packings_above_it_eV_per_molecule": [0.13, 0.14]}, {"molecules_per_nm²": 3.85, "area_per_molecule_Å²": 26.0, "molecules_in_the_cell": 1, "k_points": "7×10, and 5×8 in r²SCAN+rVV10", "energy_of_the_equation_per_molecule_eV": {"rev-vdW-DF2": -1.96, "r²SCAN+rVV10": -2.38, "optB88-vdW": -2.36, "BEEF-vdW": -1.39}, "energy_per_area_in_rev-vdW-DF2_eV_per_nm²": -7.5, "change_of_work_function_eV": {"rev-vdW-DF2": -1.17, "r²SCAN+rVV10": -1.09, "optB88-vdW": -1.13, "BEEF-vdW": -1.0}, "change_of_moment_per_molecule_μB": {"rev-vdW-DF2": 0.2, "r²SCAN+rVV10": 0.2, "optB88-vdW": 0.2, "BEEF-vdW": 0.2}, "work_function_of_the_clean_slab_eV": {"rev-vdW-DF2": 5.37, "r²SCAN+rVV10": 5.0, "optB88-vdW": 5.39, "BEEF-vdW": 5.28}, "tilt_of_each_tail_degrees": [48], "thickness_Å": 10.0, "gauche_bonds_within_the_cell's_tails": 0, "each_molecule's_bonds_to_the_face_Å": ["O–Ni 1.96, O–Ni 1.98"], "packings_relaxed_with_the_potential": 240, "DFT's_other_packings_above_it_eV_per_molecule": [0.0, 0.01]}, {"molecules_per_nm²": 3.21, "area_per_molecule_Å²": 31.2, "molecules_in_the_cell": 1, "k_points": "7×9, and 5×6 in r²SCAN+rVV10", "energy_of_the_equation_per_molecule_eV": {"rev-vdW-DF2": -2.02, "r²SCAN+rVV10": -2.41, "optB88-vdW": -2.41, "BEEF-vdW": -1.55}, "energy_per_area_in_rev-vdW-DF2_eV_per_nm²": -6.5, "change_of_work_function_eV": {"rev-vdW-DF2": -1.29, "r²SCAN+rVV10": -1.24, "optB88-vdW": -1.24, "BEEF-vdW": -1.14}, "change_of_moment_per_molecule_μB": {"rev-vdW-DF2": 0.1, "r²SCAN+rVV10": 0.3, "optB88-vdW": 0.1, "BEEF-vdW": 0.2}, "work_function_of_the_clean_slab_eV": {"rev-vdW-DF2": 5.38, "r²SCAN+rVV10": 5.02, "optB88-vdW": 5.38, "BEEF-vdW": 5.28}, "tilt_of_each_tail_degrees": [55], "thickness_Å": 9.1, "gauche_bonds_within_the_cell's_tails": 0, "each_molecule's_bonds_to_the_face_Å": ["O–Ni 1.95, O–Ni 2.00"], "packings_relaxed_with_the_potential": 239, "DFT's_other_packings_above_it_eV_per_molecule": [0.02, 0.1]}], "between_the_densities": {"molecules_per_nm²_with_the_lowest_energy_per_molecule": {"rev-vdW-DF2": 4.81, "r²SCAN+rVV10": 4.81, "optB88-vdW": 4.81, "BEEF-vdW": 4.81}, "one_density_is_within_0.05_eV_of_the_lowest_in_every_method": true, "energy_of_each_added_molecule_eV": {"from 3.21 to 3.85 per nm²": {"rev-vdW-DF2": -1.6, "r²SCAN+rVV10": -2.2, "optB88-vdW": -2.1, "BEEF-vdW": -0.6}, "from 3.85 to 4.81 per nm²": {"rev-vdW-DF2": -2.5, "r²SCAN+rVV10": -2.8, "optB88-vdW": -3.0, "BEEF-vdW": -2.4}}, "note": "An added molecule's energy is a small difference between two layers, which magnifies their errors several times."}, "structure_of_one_layer": {"molecules_per_nm²": 4.81, "cell_Å": [[-4.901, 0.0, 0.0], [0.0, -4.244, 0.0], [0.0, 0.0, 42.0]], "atoms_Å": ["Ni -2.45 -2.83 1.00 held", "Ni -1.23 -3.54 3.00 held", "Ni -4.90 -0.01 5.00", "Ni -3.68 -0.71 6.96", "Ni 0.00 -2.83 1.00 held", "Ni -3.68 -3.54 3.00 held", "Ni -2.43 0.00 5.06", "Ni -1.21 -0.71 7.10", "Ni -1.23 -0.71 1.00 held", "Ni 0.00 -1.41 3.00 held", "Ni -3.67 -2.14 5.01", "Ni -2.49 -2.84 7.15", "Ni -3.68 -0.71 1.00 held", "Ni -2.45 -1.41 3.00 held", "Ni -1.24 -2.12 5.04", "Ni -4.91 -2.84 6.96", "O -7.50 -2.75 9.15", "P -6.70 -1.66 9.91", "O -5.69 -0.95 8.99", "O -7.72 -0.63 10.54", "C -5.80 -2.36 11.31", "C -6.62 -2.60 12.59", "C -5.78 -3.20 13.71", "C -6.58 -3.48 14.99", "C -5.75 -4.06 16.13", "C -6.57 -4.36 17.39", "C -5.74 -4.94 18.54", "C -6.59 -5.29 19.76", "H -7.77 0.23 9.97", "H -4.97 -1.65 11.50", "H -5.33 -3.29 10.95", "H -7.47 -3.27 12.37", "H -7.05 -1.64 12.93", "H -4.93 -2.52 13.95", "H -5.31 -4.14 13.36", "H -7.41 -4.17 14.75", "H -7.06 -2.54 15.33", "H -5.25 -4.99 15.78", "H -4.93 -3.36 16.38", "H -7.07 -3.44 17.72", "H -7.38 -5.07 17.13", "H -4.95 -4.21 18.82", "H -5.20 -5.84 18.18", "H -5.97 -5.72 20.57", "H -7.37 -6.02 19.50", "H -7.09 -4.40 20.17"]}, "run_times": ["rev-vdW-DF2 relaxation of a molecule in VASP, with the learned potential PET-MAD-S choosing the steps, 4 runs (31 atoms): 406 to 775 s each on 32 vCPUs (AMD EPYC).", "single points of a molecule in VASP, in rev-vdW-DF2, optB88-vdW, BEEF-vdW (31 atoms): 419 s on 32 vCPUs (AMD EPYC).", "single points of a molecule in VASP, in r²SCAN+rVV10 (31 atoms): 472 s on 32 vCPUs (AMD EPYC).", "rev-vdW-DF2 relaxation of a molecule in VASP, with the learned potential PET-MAD-S choosing the steps (2 atoms): 160 s on 8 vCPUs (AMD EPYC).", "single points of a molecule in VASP, in rev-vdW-DF2, optB88-vdW, BEEF-vdW (2 atoms): 206 s on 8 vCPUs (AMD EPYC).", "single points of a molecule in VASP, in r²SCAN+rVV10 (2 atoms): 183 s on 8 vCPUs (AMD EPYC).", "search over packings with the learned potential PET-MAD-S and D3, 18 runs (28 to 54 atoms): 119 to 407 s each on 16 vCPUs (AMD EPYC, Intel Xeon).", "rev-vdW-DF2 relaxation in VASP, with the learned potential PET-MAD-S choosing the steps, 14 runs (16 to 50 atoms): 1,528 to 8,963 s each on 16 vCPUs (AMD EPYC, Intel Xeon).", "single points in VASP, in rev-vdW-DF2, optB88-vdW, BEEF-vdW, with spin, 10 runs (16 to 54 atoms): 2,346 to 6,421 s each on 32 vCPUs (AMD EPYC, Intel Xeon).", "single points in VASP, in r²SCAN+rVV10, with spin, 6 runs (16 to 54 atoms): 3,014 to 15,624 s each on 32 vCPUs (AMD EPYC, Intel Xeon).", "rev-vdW-DF2 relaxation in VASP, with the learned potential PET-MAD-S choosing the steps, 3 runs (54 atoms): 4,971 to 11,082 s each on 32 vCPUs (AMD EPYC, Intel Xeon)."]}